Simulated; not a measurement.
{"property": "ideal shear strength", "host": "GaN", "host_structure": "wurtzite", "load": "shear on (1 0 -1 0) along [-1 2 -1 0]", "guest": "Se on 1 of 8 N sites", "cell": "Ga8N7Se", "series": ["The ideal strength of wurtzite GaN in shear on (1 0 -1 0) along [-1 2 -1 0], with a guest on 1 of 8 N sites", "The ideal strength of wurtzite GaN in shear on (1 0 -1 0) along [-1 2 -1 0], by its share of Se on N sites"], "definition": "The crystal's (1 0 -1 0) planes, whose normal is z, are sheared evenly towards [-1 2 -1 0], which is x, with its atoms and the other five stresses relaxed. The guests form an ordered, neutral superlattice, whether or not so much would dissolve. Its planes of guests can set the peak, so a random solution's strength may be quite different. The ideal strength is the first peak of the true stress against the engineering strain, along a path that keeps the cell's periodicity and the symmetry that the load leaves. It is an upper bound for a crystal with no defects, and real ones usually fail far below it.", "method": "r²SCAN, PBEsol and RPBE each relaxed the crystal and followed its own path, in VASP 6.6.1 (a patched build), in a cell of 16 atoms with 576 k-points and Gaussian smearing of 0.1 eV. All values are from plane waves to 600 eV and the PAW datasets Ga_h, N_GW_new and Se_GW. Stresses were corrected for the basis's Pulay stress. An optimiser of ours relaxed whatever the load's symmetry leaves free, until what was left should change the stress by about 1% or 0.02 GPa, though a point, even the peak, can be some 6% high where the crystal is about to give way. The highest point was then nudged, within that symmetry, and relaxed again more tightly. A fall of under 2% or 0.1 GPa isn't counted as a peak. The peak is the highest calculated point, so its strain can be off by half a step, and its stress can be about 2% low. HSE06 is a single point at r²SCAN's peak, on 18 k-points. Its stress is the slope of its energy along that path, with r²SCAN's change to the finer mesh added, so it only estimates its own peak. The runs had collinear spin, from a moment on the guest. With no load, the cell was also relaxed from a shake, which found nothing over 0.015 eV lower. It was then relaxed with each unlike bond of the guest pulled open by 1 Å, which found nothing over 0.01 eV lower. The pure host's path, on its own usual k-mesh, was tested near its highest stress, and further back if it was unstable there. The test took the phonons by finite displacements (Phonopy), at the 8 wavevectors of a supercell of 32 atoms with 64 k-points, and long waves in every direction from the elastic constants under that stress. It misses instabilities at other wavevectors, and any that has healed by that strain. Wavevectors are in the conventional cell's reciprocal vectors. Gaps are those on the k-mesh. There is no spin–orbit coupling, zero-point motion or temperature.", "known_errors": "Values of this sort haven't been checked against measurements. In a sample of cases, a finer k-mesh with less smearing moved most peaks by under 1%, but several metals' by up to 7%. Where a curve pauses, the mesh can also decide whether that pause counts as the first peak, and so change the value severalfold. Single points in a second code, our DFT code, on the same structures gave most peak stresses within 2%, and all over 1 GPa within 6%. Where PBEsol's peak was estimated in the same way as HSE06's, as a test, it missed that functional's own by 1% at the median, but by over 10% in a few cases. With free carriers the first slope is less certain than the peak. On the finer mesh with less smearing it rose by 6% with B in Si, though it didn't move with Si in AlN.", "peak_stress_GPa": {"r2SCAN": 13.1, "PBEsol": 12.0, "RPBE": 11.2, "HSE06": 13.5}, "agreement": "The methods span 2.3 GPa, or 18% of their mean size.", "strain_at_the_peak_percent": {"r2SCAN": 28.0, "PBEsol": 28.0, "RPBE": 24.5}, "how_the_path_ends": {"r2SCAN, PBEsol and RPBE": "The stress passes through a smooth peak."}, "earlier_instability": "Whether a distortion that the path forbids sets in earlier wasn't tested. In r²SCAN, in the pure host, no tested phonon or long wave is clearly unstable at a strain of 24.5%, where the stress is 98% of its highest.", "pure_host_peak_stress_on_the_same_k_points_GPa": {"r2SCAN": 20.7, "PBEsol": 19.2, "RPBE": 18.6}, "change_from_the_pure_host_percent": {"r2SCAN": -36.8, "PBEsol": -37.6, "RPBE": -39.6}, "agreement_on_the_change": "The methods agree on the sign. They span 2.8 percentage points, or 7% of their mean size.", "unstrained_crystal": {"space_group": "P3m1 (156)", "conventional_cell_to_which_the_indices_refer_as_a_mean_over_the_supercell": {"r2SCAN": {"a_ang": 3.29, "c_ang": 5.404, "gamma": 120.0}, "PBEsol": {"a_ang": 3.291, "c_ang": 5.398, "gamma": 120.0}, "RPBE": {"a_ang": 3.361, "c_ang": 5.507, "gamma": 120.0}}, "volume_that_the_guest_adds_good_to_about_1_r2SCAN_ang3": 20.2, "structure_r2SCAN": {"cell_ang": [[0.0, 5.404, 0.0], [-3.293, 0.0, 5.703], [6.585, 0.0, 0.0]], "atoms_ang": ["Ga 1.646 -0.369 0.950", "Ga -0.308 2.816 2.079", "N -0.041 4.757 1.925", "Ga 4.939 0.030 0.926", "Ga 3.600 2.816 2.079", "N 4.939 2.000 0.890", "N 3.334 4.757 1.925", "Ga 0.021 0.030 3.814", "Ga -1.646 2.816 4.397", "N 0.052 2.000 3.832", "N -1.646 4.757 4.705", "Ga 3.271 0.030 3.814", "Ga 1.646 2.707 4.752", "N 3.240 2.000 3.832", "N 1.646 4.717 4.752", "Se 1.646 2.053 0.950"]}}, "path_r2SCAN": {"columns": ["strain_percent", "stress_GPa", "energy_meV_per_atom", "volume_change_percent", "strain_along_z_percent", "the_Ga–N_bond_that_stretches_most_ang", "gap_eV", "moment_muB_per_cell"], "rows": ["0.0 | 0.0 | 0.0 | 0.0 | 0.0 | 1.972 | 0.0 | 0", "1.4 | 1.25 | 0.7 | 0.0 | 0.0 | 1.974 | 0.0 | 0", "3.5 | 3.08 | 4.3 | 0.0 | 0.1 | 1.978 | 0.0 | 0", "7.0 | 6.0 | 17.1 | -0.1 | 0.4 | 1.984 | 0.0 | 0", "10.5 | 8.62 | 37.4 | -0.2 | 0.9 | 1.994 | 0.0 | 0", "14.0 | 10.9 | 64.6 | -0.3 | 1.6 | 2.006 | 0.0 | 0", "17.5 | 12.2 | 96.7 | -0.4 | 2.5 | 2.039 | 0.0 | 0", "19.2 | 12.2 | 113.5 | -0.5 | 3.1 | 2.076 | 0.0 | 0", "21.0 | 12.5 | 130.5 | -0.7 | 3.5 | 2.101 | 0.0 | 0", "24.5 | 13.0 | 165.7 | -1.2 | 4.3 | 2.154 | 0.0 | 0", "28.0 | 13.1 | 201.5 | -1.6 | 5.0 | 2.218 | 0.0 | 0", "29.8 | 12.9 | 219.2 | -1.7 | 5.3 | 2.263 | 0.0 | 0", "31.5 | 12.5 | 236.2 | -1.7 | 5.7 | 2.318 | 0.0 | 0"]}, "path_PBEsol_strain_percent_and_stress_GPa": "0.0 0.0; 1.4 1.15; 3.5 2.84; 7.0 5.51; 10.5 7.84; 14.0 9.53; 17.5 10.4; 21.0 11.2; 24.5 11.8; 28.0 12.0; 29.8 11.8", "path_RPBE_strain_percent_and_stress_GPa": "0.0 0.0; 1.4 1.06; 3.5 2.64; 7.0 5.14; 10.5 7.31; 14.0 9.06; 17.5 10.2; 21.0 10.9; 24.5 11.2; 26.2 11.2", "at_the_highest_stress_r2SCAN": {"space_group": "P1 (1)", "stresses_xx_yy_zz_yz_xz_xy_GPa_tension_positive": [-0.02, -0.01, 0.0, -0.01, 13.1, 0.0], "bonds_in_the_cell_with_their_lengths_unstrained_and_here_ang": ["1 Ga–N: 1.97 to 2.22", "1 Ga–N: 1.97 to 2.19", "1 Ga–N: 1.97 to 2.17", "1 Ga–N: 2.01 to 2.18", "1 Ga–N: 1.97 to 2.13", "1 Ga–N: 2.01 to 2.15", "1 Ga–N: 2.01 to 2.08", "13 more sets", "3 Ga–N: 1.97 to 1.92", "2 Ga–N: 2.01 to 1.95", "1 Ga–N: 2.01 to 1.94"], "structure": {"cell_ang": [[0.042, 5.251, 0.0], [-1.581, -0.034, 5.988], [6.353, 0.0, 0.0]], "atoms_ang": ["Ga 1.977 -0.448 0.901", "Ga 0.424 2.645 2.076", "N 0.481 4.596 2.053", "Ga 5.112 0.036 1.030", "Ga 4.000 2.703 2.273", "N 5.262 1.996 0.991", "N 3.748 4.602 2.190", "Ga 1.035 0.019 3.904", "Ga -0.460 2.679 4.692", "N 1.114 1.979 3.797", "N -0.423 4.584 4.953", "Ga 4.191 -0.020 4.034", "Ga 2.775 2.649 5.106", "N 4.241 1.949 4.017", "N 2.751 4.623 5.137", "Se 2.246 1.975 0.749"]}}, "gaps_there_on_HSE06's_mesh_eV": {"HSE06": 0.0, "r2SCAN": 0.0}, "run_times": ["r²SCAN relaxation of the crystal, in VASP, 2 runs (4 atoms): 76 to 266 s each on 16 vCPUs (AMD EPYC).", "r²SCAN relaxations of the crystal with its guest, in VASP (16 atoms): 2,836 s on 32 vCPUs (AMD EPYC).", "r²SCAN relaxation of the crystal, in VASP, 2 runs (16 atoms): 8,616 to 10,640 s each on 32 vCPUs (AMD EPYC).", "r²SCAN relaxations along the path, in VASP, 14 runs (16 atoms): 3,514 to 30,275 s each on 32 vCPUs (AMD EPYC, Intel Xeon).", "r²SCAN relaxations along the path, in VASP, 5 runs (4 atoms): 1,262 to 1,467 s each on 16 vCPUs (AMD EPYC).", "r²SCAN phonons and stiffness of the unstrained crystal, in VASP (32 atoms): 2,977 s on 32 vCPUs (AMD EPYC).", "r²SCAN phonons and stiffness of the strained crystal, in VASP (32 atoms): 3,511 s on 32 vCPUs (Intel Xeon).", "HSE06 single point at the peak, in VASP (16 atoms): 2,759 s on 32 vCPUs (Intel Xeon).", "r²SCAN single point at the peak, in VASP (16 atoms): 525 s on 32 vCPUs (AMD EPYC).", "PBEsol relaxation of the crystal, in VASP (16 atoms): 558 s on 32 vCPUs (AMD EPYC).", "PBEsol relaxations along the path, in VASP, 12 runs (16 atoms): 1,570 to 9,130 s each on 32 vCPUs (AMD EPYC, Intel Xeon).", "PBEsol relaxation of the crystal, in VASP (4 atoms): 56 s on 16 vCPUs (Intel Xeon).", "PBEsol relaxations along the path, in VASP (4 atoms): 1,203 s on 16 vCPUs (AMD EPYC).", "RPBE relaxation of the crystal, in VASP (16 atoms): 751 s on 32 vCPUs (AMD EPYC).", "RPBE relaxations along the path, in VASP, 11 runs (16 atoms): 1,247 to 8,532 s each on 32 vCPUs (AMD EPYC).", "RPBE relaxation of the crystal, in VASP (4 atoms): 56 s on 16 vCPUs (AMD EPYC).", "RPBE relaxations along the path, in VASP (4 atoms): 1,207 s on 16 vCPUs (Intel Xeon)."]}